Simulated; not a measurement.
{"material": "Pm-3m RuAl(100) on Pnma SrHfO₃(010)", "family": "metals on semiconductors and insulators", "design": {"substrate": "SrHfO3", "film": "RuAl", "fit": 1}, "method": "One abrupt interface between two stoichiometric slabs in vacuum, at 0 K, with the film strained to the substrate. Indices are on the axes of each space group's standard setting. Each crystal was relaxed beforehand in r²SCAN+rVV10 in VASP. The learned potential PET-MAD ranked its faces and endings, and with D3 chose the arrangement, and but for magnetic metals and some other magnets set the film's thinning and inner displacements and each slab's far face, which DFT holds as they are. r²SCAN+rVV10 in our DFT code (PAW, 480 eV, dipole correction) relaxed up to 6 Å on each side of the interface, and the same atoms of each slab alone, for up to three pairs of endings. The values are those of the pair with the highest work of separation less the cost of its two cuts, which is the potential's less what the bare slabs gain in DFT. Band edges are those of the unstrained bulk crystals in HSE06, plus any spin–orbit shift from r²SCAN in VASP, lined up by the atoms' potentials in each slab's middle, and followed to the interface along any field there.", "check_against_measurements": {"summary": "The barriers were compared with published measurements on 249 pairs, whatever face was measured and with a pair's two barriers related by its measured gap, and were 0.45 eV off for electrons and 0.53 for holes (root mean square), with the largest misses on wide gaps. Their differences between two substrates under one metal beat predicting none, though for electrons only narrowly without the gaps of over 5 eV, but those between two metals on one substrate didn't: they were 0.44 eV off against 0.38, though 70% of those measured at 0.2 eV or more had the right sign. The works were compared with those of 62 pairs, mostly from liquid drops on ceramics or glass and then raised by 28% (the median by which the solid metals' calculated surface energies exceed their liquids' measured surface tensions), and were 0.76 J/m² too high on average, most of all on nitrides, SiC and diamond, and their differences were worse than predicting none (1.04 against 0.54 J/m²). The dipole is unchecked. Where two metals' barriers were calculated to differ by 0.65 eV or more, the measured difference was typically a third of that, so a ranking of metals is the calculation's, and may not hold in real contacts. The 25 electron barriers that were calculated at 0.6 eV or less, with 1.5 eV or more for holes, were 0.5 eV too low on average. About a fifth of the library was added after this comparison: most of its magnets, ordered alloys and semimetals, every crystal of over 24 atoms, and those with Pr, Nd or a noble gas. Eleven electron barriers with those metals, seven of them Cr's, were then 0.77 eV off, or 0.43 without Cr on BN, which was 2.2 eV too low. Three more were stopped unfinished.", "properties": {"electron barrier": {"bar": "missed, with an error in a change of substrate of 0.63 eV, against a bar of 0.40 and 1.31 for predicting no change", "least_change_taken_as_resolved": "0.65 eV"}, "hole barrier": {"bar": "missed, with an error in a change of substrate of 0.80 eV, against a bar of 0.40 and 1.71 for predicting no change", "least_change_taken_as_resolved": "0.8 eV"}}, "failed": {"a barrier's change between two metals on one substrate": "an error of 0.44 eV, against a bar of 0.40 and 0.38 for predicting no change", "work of separation": "an error in a change of 1.04 J/m², against a bar of 0.45 and 0.54 for predicting no change"}}, "known_limit": "Against measurements of liquid metals on crystals with a gap, this method's works of separation did worse than predicting no change. They are those of ideal, clean faces, and can be many times the measured ones, above all on diamond, SiC and nitrides.", "warnings": ["Nothing tests how far the two crystals would react in time, or whether this interface could be grown. Other faces, endings or oxygen contents can give very different values."], "substrate": {"formula": "SrHfO3", "space_group": "Pnma", "lattice_lengths_A": [5.779, 8.146, 5.761], "face": "(010)", "cells_in_the_ending": 1, "outer_planes_before_relaxing": "Hf₂O₂, O₂ at 0.6 Å, Sr₂O₂ at 2.3 Å", "on_the_relaxed_bare_face": "each element's outermost atom lies at a depth of 0.0 Å for O, 0.3 Å for Hf and 2.1 Å for Sr", "hse06_gap_eV": 5.74, "r2scan_rvv10_gap_without_spin_orbit_coupling_eV": 4.77, "spin_orbit_coupling_included": true, "bare_ionisation_energy_eV": 6.81, "bare_electron_affinity_eV": 1.06}, "film": {"formula": "RuAl", "space_group": "Pm-3m", "lattice_lengths_A": [2.979, 2.979, 2.979], "face": "(100)", "cells_in_the_ending": 1, "outer_planes_before_relaxing": "Ru, Al at 1.5 Å, Ru at 3.0 Å", "on_the_relaxed_bare_face": "each element's outermost atom lies at a depth of 0.0 Å for Ru and 1.5 Å for Al", "note": "The lattice lengths are the unstrained crystal's, and the bare levels the strained film's.", "bare_work_function_eV": 4.69}, "fit": "4 cells of RuAl(100) on 1 of SrHfO₃(010), with [001] along [001], in 33.3 Å² and 82 atoms; the film is strained by −3.0% and −3.3% in the plane and +3.5% along its normal", "values": {"electron_barrier_eV": 2.84, "hole_barrier_eV": 2.9, "work_of_separation_J_per_m2": 2.97, "shortest_distance_across_A": 2.1, "interface_dipole_eV": 0.79}, "standard_errors": {}, "definitions": {"electron_barrier_eV": "The substrate's conduction edge less the Fermi level.", "hole_barrier_eV": "The Fermi level less the substrate's valence edge.", "work_of_separation_J_per_m2": "The energy to part the interface into two relaxed slabs, with the film still strained.", "shortest_distance_across_A": "The shortest distance between an atom of the substrate and one of the film.", "interface_dipole_eV": "How far joining raises the film's levels against the substrate's, from where a common vacuum level puts them."}, "search": ["the learned potential PET-MAD, with D3's dispersion, relaxed 32 placings of 4 pairs of endings, and has a work of separation of 3.13 J/m² for this one", "SrHfO₃ ends, before relaxing and in one cell of its face, in Hf₂O₂, O₂ at 0.6 Å, Sr₂O₂ at 2.3 Å", "RuAl ends, before relaxing and in one cell of its face, in Ru, Al at 1.5 Å, Ru at 3.0 Å"], "other_endings": ["in the same DFT with RuAl ending in Al, Ru at 1.5 Å, Al at 3.0 Å, which ranks 0.97 J/m² behind: electron barrier 0.37 eV, hole barrier 5.37 eV, dipole +1.65 eV and work of separation 2.01 J/m², with a bare work function of 3.09 eV for RuAl and Al–O nearest across (its joined cell's furthest atom, of O, moved 0.33 Å; less sure, for a field in a slab)", "in the same DFT with SrHfO₃ ending in Sr₂O₂, Hf₂O₂ at 1.9 Å, O₂ at 2.3 Å, which ranks 1.43 J/m² behind: electron barrier 2.04 eV, hole barrier 3.70 eV, dipole +3.11 eV and work of separation 1.54 J/m², with a bare ionisation energy of 5.28 eV for SrHfO₃ and Ru–O nearest across (its joined cell's furthest atom, of Ru, moved 0.27 Å)"], "bonding": "shortest distance across 2.10 Å (Ru–O, the film's atom first); contacts within 1.17 times their covalent radii and 0.7 Å of both atoms' shortest: Ru–O 12.0 per nm² at 2.10–2.21 Å, Ru–Hf 12.0 per nm² at 2.87–2.88 Å", "structure": {"cell_A": [[5.761, 0.0, 0.0], [0.0, 5.779, 0.0], [0.0, 0.0, 44.8]], "symbols": "Sr Sr O O O O Hf Hf O O Sr Sr O O O O Hf Hf O O Sr Sr O O O O Hf Hf O O Sr Sr O O O O Hf Hf O O Sr Sr O O O O Hf Hf O O Al Ru Al Ru Al Ru Al Ru Al Ru Al Ru Al Ru Al Ru Al Ru Al Ru Al Ru Al Ru Al Ru Al Ru Al Ru Al Ru", "substrate_atoms": 50, "positions_from_the_learned_potential_A": [[3.0, 0.22, 7.13], [5.65, 3.11, 7.14], [3.24, 2.73, 6.99], [5.4, 5.62, 6.99], [1.18, 1.71, 8.76], [1.71, 4.6, 8.76], [0.01, 0.02, 8.99], [2.87, 2.91, 8.99], [4.58, 4.08, 9.28], [4.07, 1.19, 9.28], [2.9, 5.63, 11.09], [5.74, 2.74, 11.09], [2.5, 2.99, 11.07], [0.39, 0.1, 11.07], [4.14, 1.26, 12.81], [4.5, 4.15, 12.81], [2.88, 2.89, 13.1], [0.0, 0.0, 13.1], [1.62, 4.52, 13.4], [1.26, 1.63, 13.4], [2.85, 0.14, 15.14], [0.03, 3.03, 15.14], [3.27, 2.81, 15.14], [5.37, 5.7, 15.14], [1.26, 1.63, 16.89], [1.62, 4.52, 16.89], [0.0, 0.0, 17.18], [2.88, 2.89, 17.18], [4.5, 4.15, 17.47], [4.14, 1.26, 17.47], [2.91, 5.64, 19.21], [5.73, 2.75, 19.21], [2.49, 2.97, 19.21], [0.39, 0.08, 19.21], [4.09, 1.22, 21.02], [4.55, 4.11, 21.02], [2.85, 2.88, 21.26], [0.02, 5.77, 21.26], [1.72, 4.62, 21.48], [1.16, 1.73, 21.48], [2.91, 0.04, 23.37], [5.73, 2.94, 23.37], [3.11, 2.85, 23.29], [5.53, 5.74, 23.29], [1.44, 1.44, 25.13], [1.43, 4.33, 25.13], [5.76, 0.01, 25.34], [2.88, 2.89, 25.34], [4.3, 4.36, 25.26], [4.34, 1.47, 25.26], [5.76, 0.01, 37.81], [4.32, 1.45, 36.45], [5.76, 0.01, 34.9], [4.32, 1.45, 33.39], [5.76, 0.01, 31.87], [4.32, 1.46, 30.34], [0.0, 0.01, 28.81], [4.32, 1.46, 27.35], [2.88, 0.01, 37.81], [1.44, 1.45, 36.45], [2.88, 0.01, 34.9], [1.44, 1.45, 33.39], [2.88, 0.01, 31.87], [1.44, 1.46, 30.33], [2.87, 0.01, 28.81], [1.44, 1.45, 27.31], [5.76, 2.9, 37.81], [4.32, 4.34, 36.45], [5.76, 2.9, 34.9], [4.32, 4.34, 33.39], [5.76, 2.9, 31.87], [4.32, 4.34, 30.34], [0.01, 2.9, 28.81], [4.31, 4.35, 27.35], [2.88, 2.9, 37.81], [1.44, 4.34, 36.45], [2.88, 2.9, 34.9], [1.44, 4.34, 33.39], [2.88, 2.9, 31.87], [1.44, 4.34, 30.33], [2.87, 2.9, 28.81], [1.44, 4.34, 27.31]], "relaxed_positions_A": [[3.0, 0.22, 7.13], [5.65, 3.11, 7.14], [3.24, 2.73, 6.99], [5.4, 5.62, 6.99], [1.18, 1.71, 8.76], [1.71, 4.6, 8.76], [0.01, 0.02, 8.99], [2.87, 2.91, 8.99], [4.58, 4.08, 9.28], [4.07, 1.19, 9.28], [2.9, 5.63, 11.09], [5.74, 2.74, 11.09], [2.5, 2.99, 11.07], [0.39, 0.1, 11.07], [4.14, 1.26, 12.81], [4.5, 4.15, 12.81], [2.88, 2.89, 13.1], [0.0, 0.0, 13.1], [1.62, 4.52, 13.4], [1.26, 1.63, 13.4], [2.85, 0.14, 15.14], [0.03, 3.03, 15.14], [3.27, 2.81, 15.14], [5.37, 5.7, 15.14], [1.26, 1.63, 16.89], [1.62, 4.52, 16.89], [0.0, 0.0, 17.18], [2.88, 2.89, 17.18], [4.5, 4.15, 17.47], [4.14, 1.26, 17.47], [2.91, 5.64, 19.21], [5.73, 2.75, 19.21], [2.49, 2.97, 19.21], [0.39, 0.08, 19.21], [4.09, 1.22, 21.02], [4.55, 4.11, 21.02], [2.86, 2.88, 21.25], [0.02, 5.77, 21.25], [1.7, 4.6, 21.49], [1.18, 1.71, 21.49], [2.91, 0.06, 23.34], [5.73, 2.95, 23.34], [3.13, 2.85, 23.29], [5.51, 5.74, 23.29], [1.45, 1.44, 25.13], [1.42, 4.33, 25.13], [5.76, 0.01, 25.32], [2.88, 2.9, 25.32], [4.29, 4.38, 25.29], [4.35, 1.49, 25.29], [5.76, 0.02, 37.85], [4.32, 1.46, 36.5], [5.76, 0.02, 34.94], [4.32, 1.46, 33.44], [5.76, 0.02, 31.92], [4.32, 1.46, 30.37], [0.01, 0.02, 28.86], [4.32, 1.47, 27.39], [2.88, 0.02, 37.85], [1.44, 1.46, 36.5], [2.88, 0.02, 34.94], [1.44, 1.46, 33.44], [2.88, 0.02, 31.92], [1.44, 1.46, 30.37], [2.87, 0.02, 28.86], [1.44, 1.46, 27.35], [5.76, 2.91, 37.85], [4.32, 4.35, 36.5], [5.76, 2.91, 34.94], [4.32, 4.35, 33.44], [5.76, 2.91, 31.92], [4.32, 4.35, 30.37], [0.01, 2.91, 28.86], [4.31, 4.36, 27.39], [2.88, 2.91, 37.85], [1.44, 4.35, 36.5], [2.88, 2.91, 34.94], [1.44, 4.35, 33.44], [2.88, 2.91, 31.92], [1.44, 4.35, 30.37], [2.87, 2.91, 28.86], [1.44, 4.35, 27.35]], "largest_force_eV_per_A": 0.012}, "run_times": ["structure search with the learned potential PET-MAD and D3 (82 atoms): 139 s on 16 vCPUs (AMD EPYC).", "r²SCAN+rVV10 potentials and edges of a bulk crystal in our DFT code (20 atoms): 13 s on 16 vCPUs (AMD EPYC).", "HSE06 band edges of a bulk crystal in our DFT code (20 atoms): 32 s on 60 vCPUs (AMD EPYC).", "r²SCAN+rVV10 relaxation of a slab in our DFT code, 6 runs (32 to 82 atoms): 42 to 650 s each on 16 vCPUs (AMD EPYC, Intel Xeon).", "r²SCAN+rVV10 single point of a slab in our DFT code, 6 runs (32 to 82 atoms): 34 to 384 s each on 16 vCPUs (AMD EPYC).", "r²SCAN+rVV10 relaxation of a slab in our DFT code (82 atoms): 995 s on 16 vCPUs (AMD EPYC).", "r²SCAN+rVV10 single point of a slab in our DFT code (82 atoms): 662 s on 16 vCPUs (AMD EPYC)."]}